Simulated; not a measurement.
{"series": "Adsorption of CCTBA on NHx-ended nitrides", "what_changes": "the nitride", "about": "These values are gathered from the members' own records, and the series may have further members that aren't given here. A pair of members is compared in the methods that have both. The methods disagree on it if two put it in opposite orders, each by more than any stated margin, and it's otherwise too close to tell if one is within that margin. Signs are counted likewise. A percentage is null where the mean size is within the margin. Agreement between methods doesn't show that they're right.", "quantities": [{"quantity": "adsorption energy, in eV", "methods_and_checks": ["Plane-wave PAW DFT, with one adsorbate in a periodic slab's cell. A learned potential proposed the poses, r²SCAN+rVV10 relaxed the best, and the other functionals took its lowest structure, which they relaxed again on metals and left as it was elsewhere, so another form may be lower in them. Each value is for the lowest structure found in which the adsorbate stays whole, counted from the clean slab and the free adsorbate, and is negative for binding. A member that reacted in every start, or in effect in its lowest structure, is missing. Reactions weren't searched for and no barrier was calculated, so a member with no remark on a lower product may be only metastable too. Members can also differ in their cell, as each one's coverage shows, and unlike surfaces in their slab's thickness and in how fully they're ended."], "members": [{"member": "AlN(0001), with NH₂ on three in four of the top Al atoms and NH₃ on the rest", "note": "1.0 per nm²; no bond to the surface; without the slab its periodic images attract it by 0.08 eV in r²SCAN+rVV10; its class is unchecked against measurements", "r²SCAN+rVV10": -0.95, "rev-vdW-DF2": -0.84, "RPBE-D3": -0.91, "HSE06-D3": -0.99, "ωB97M-V": -1.0}, {"member": "β-Si₃N₄(0001) with 6.0 NH₂ and 6.0 NH per nm²", "note": "0.7 per nm²; no bond to the surface; its class is unchecked against measurements", "r²SCAN+rVV10": -0.89, "rev-vdW-DF2": -0.75, "RPBE-D3": -0.9, "HSE06-D3": -0.93, "ωB97M-V": -0.92}, {"member": "TiN(111), with a full layer of NH in the places of the next N", "note": "0.7 per nm²; no bond to the surface; its class is unchecked against measurements", "r²SCAN+rVV10": -1.22, "rev-vdW-DF2": -1.03, "vdW-DF2": -1.1}, {"member": "GaN(0001), with NH₂ on three in four of the top Ga atoms and NH₃ on the rest", "note": "1.0 per nm²; no bond to the surface; its class is unchecked against measurements", "r²SCAN+rVV10": -0.91, "rev-vdW-DF2": -0.78, "RPBE-D3": -0.85, "HSE06-D3": -0.94, "ωB97M-V": -0.94}], "agreement": {"margin": 0.05, "all methods": {"on_each_member's_sign": {"agree": 4, "disagree": 0}, "on_each_pair's_order": {"agree": 3, "disagree": 0, "too_close_to_tell": 3}}, "rev-vdW-DF2 against r²SCAN+rVV10": {"on_each_member's_sign": {"agree": 4, "disagree": 0}, "on_each_pair's_order": {"agree": 4, "disagree": 0, "too_close_to_tell": 2}, "mean_difference": 0.142, "mean_absolute_difference_as_percent_of_the_mean_size": 14.4, "mean_absolute_difference_in_changes_between_members_as_percent_of_their_mean_size": 24.3}, "RPBE-D3 against r²SCAN+rVV10": {"on_each_member's_sign": {"agree": 3, "disagree": 0}, "on_each_pair's_order": {"agree": 0, "disagree": 0, "too_close_to_tell": 3}, "mean_difference": 0.03, "mean_absolute_difference_as_percent_of_the_mean_size": 4.0, "mean_absolute_difference_in_changes_between_members_as_percent_of_their_mean_size": null}, "HSE06-D3 against r²SCAN+rVV10": {"on_each_member's_sign": {"agree": 3, "disagree": 0}, "on_each_pair's_order": {"agree": 1, "disagree": 0, "too_close_to_tell": 2}, "mean_difference": -0.0367, "mean_absolute_difference_as_percent_of_the_mean_size": 4.0, "mean_absolute_difference_in_changes_between_members_as_percent_of_their_mean_size": null}, "ωB97M-V against r²SCAN+rVV10": {"on_each_member's_sign": {"agree": 3, "disagree": 0}, "on_each_pair's_order": {"agree": 1, "disagree": 0, "too_close_to_tell": 2}, "mean_difference": -0.0367, "mean_absolute_difference_as_percent_of_the_mean_size": 4.0, "mean_absolute_difference_in_changes_between_members_as_percent_of_their_mean_size": null}}}]}